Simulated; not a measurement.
{"formula": "Mg3B7O13F", "space_group": "R3c", "property": "dielectric response", "method": {"name": "r²SCAN perturbation theory, at 0 K", "program": "dft", "known_error": "In our tests against measurements, in r²SCAN, electronic permittivities of main-group and closed-shell compounds were typically 4% too high (65 crystals), and static ones under 20 were 4% off (85, mostly measured at room temperature)."}, "notes": ["The indices and the reflectance, at normal incidence, hold well below the gap and above the vibrations, and the polarisability is by Clausius and Mossotti's relation. A single permittivity is a mean over directions, and the single index and the reflectance follow from the mean electronic permittivity. The principal indices are listed lowest first, and the birefringence is their spread.", "Tensors have x along a and y in the plane of a and b, and a Born tensor is that of the atom at its site's listed position, with a row for each direction of the field. An element's sites are numbered in the structure's order.", "The listed frequencies are harmonic, at Γ and transverse, with each degenerate set given once. Stability away from Γ wasn't calculated.", "The static permittivity is for a cell that keeps its shape, so it leaves out any part from a piezoelectric strain.", "The remaining notes are on the crystal's structure and ground state.", "The gap in r²SCAN is typically 20 to 30% too narrow, by our tests."], "values": {"static_permittivity": 6.01, "electronic_permittivity": 2.57, "ionic_permittivity": 3.44, "refractive_index": 1.6, "principal_refractive_indices": [1.585, 1.611, 1.611], "birefringence": 0.025, "reflectance_below_the_gap": 0.054, "electronic_polarisability_Å3_per_formula_unit": 17.9, "static_permittivity_tensor": [[6.26, 0, 0], [0, 6.26, 0], [0, 0, 5.51]], "electronic_permittivity_tensor": [[2.59, 0, 0], [0, 2.59, 0], [0, 0, 2.51]], "born_charges_e": [{"site": "Mg", "mean": 2.12, "tensor": [[2.07, -0.17, 0.33], [-0.2, 2.29, 0.21], [0.32, 0.2, 2.0]]}, {"site": "B1", "mean": 2.19, "tensor": [[2.63, -0.24, 0], [0.24, 2.63, 0], [0, 0, 1.31]]}, {"site": "B2", "mean": 2.37, "tensor": [[2.54, 0.16, -0.29], [0.34, 2.18, -0.05], [-0.17, -0.26, 2.41]]}, {"site": "B3", "mean": 2.35, "tensor": [[2.33, -0.06, -0.23], [0.06, 2.39, 0.12], [0.16, 0.13, 2.32]]}, {"site": "O1", "mean": -1.76, "tensor": [[-1.99, -0.01, 0], [0.01, -1.99, 0], [0, 0, -1.3]]}, {"site": "O2", "mean": -1.67, "tensor": [[-1.28, -0.23, 0.51], [-0.2, -1.5, 0.15], [0.43, 0.13, -2.24]]}, {"site": "O3", "mean": -1.66, "tensor": [[-2.11, -0.14, -0.41], [-0.06, -1.11, 0.13], [-0.36, 0.07, -1.77]]}, {"site": "O4", "mean": -1.65, "tensor": [[-1.53, 0.2, 0.47], [0.26, -1.99, -0.33], [0.53, -0.32, -1.42]]}, {"site": "O5", "mean": -1.62, "tensor": [[-2.25, 0.37, -0.03], [0.44, -1.6, -0.27], [-0.19, -0.22, -1.01]]}, {"site": "F", "mean": -1.14, "tensor": [[-1.27, 0, 0], [0, -1.27, 0], [0, 0, -0.88]]}], "infrared_active_frequencies_cm-1": [158, 177, 181, 204, 211, 226, 230, 231, 239, 264, 270, 289, 291, 300, 300, 315, 325, 335, 349, 371, 384, 385, 403, 408, 454, 470, 471, 476, 491, 530, 547, 569, 570, 589, 602, 626, 638, 641, 649, 671, 684, 719, 736, 772, 795, 800, 806, 859, 867, 896, 926, 946, 948, 952, 957, 970, 983, 983, 1032, 1066, 1069, 1090, 1097, 1101, 1136, 1159, 1178, 1207, 1394, 1408], "permittivity_that_each_adds": [0.0, 0.01, 0.01, 0.0, 0.14, 0.0, 0.02, 0.0, 0.02, 0.05, 0.0, 0.42, 0.0, 0.3, 0.15, 0.17, 0.34, 0.06, 0.01, 0.01, 0.02, 0.02, 0.0, 0.02, 0.11, 0.0, 0.03, 0.0, 0.0, 0.0, 0.0, 0.01, 0.01, 0.0, 0.0, 0.04, 0.03, 0.01, 0.02, 0.0, 0.02, 0.05, 0.03, 0.0, 0.0, 0.0, 0.02, 0.01, 0.03, 0.09, 0.2, 0.03, 0.19, 0.11, 0.1, 0.0, 0.12, 0.18, 0.02, 0.01, 0.01, 0.01, 0.0, 0.0, 0.0, 0.02, 0.03, 0.03, 0.05, 0.0], "other_optical_frequencies_cm-1": [191, 215, 227, 283, 326, 345, 353, 390, 463, 504, 526, 555, 590, 635, 681, 754, 772, 953, 965, 1030, 1073, 1137, 1197, 1213], "highest_polar_longitudinal_frequency_cm-1": 1432}, "structure": {"cell": {"a": 8.46, "c": 21.13}, "sites": [["Mg", "18b", 0.059, 0.529, 0], ["B", "6a", 0, 0, 0.1122], ["B", "18b", 0.0055, 0.4996, 0.2591], ["B", "18b", 0.1009, 0.2053, 0.4807], ["O", "6a", 0, 0, 0.4975], ["O", "18b", 0.0226, 0.4389, 0.6971], ["O", "18b", 0.0272, 0.2268, 0.9219], ["O", "18b", 0.0679, 0.3719, 0.1391], ["O", "18b", 0.1642, 0.0055, 0.6146], ["F", "6a", 0, 0, 0.3064]], "relaxed_in": "r²SCAN", "starting_structure": "a guess, made by putting other elements into another crystal's structure, and relaxing or resizing it with learned potentials"}, "ground_state": {"method": "r²SCAN", "program": "dft", "energy_above_hull_meV_per_atom": 0, "magnetic_order": "none"}, "notes_on_the_results": {"notes": ["Of the 3.44 that the ions add to the mean permittivity, 0.42 comes from the vibration at 289 cm⁻¹ (kinetic energy 44% Mg and 43% F), 0.34 from that at 325 cm⁻¹ (67% Mg and 21% O) and 0.30 from that at 300 cm⁻¹ (76% Mg and 14% F). The lowest vibration that adds 0.1 or more is at 211 cm⁻¹ (58% O and 27% Mg), and adds 0.14. The polar vibrations' mean frequency, weighted by what each adds and taken over inverse squares, is 380 cm⁻¹.", "The lowest optical vibration's kinetic energy is 41% Mg, 37% O and 14% F, and the highest one's 73% B and 27% O."]}, "run_times": {"this_property": ["r²SCAN DFPT Γ-point phonons, permittivity and Born charges with their ground state (48 atoms, 3×3×3 k-mesh, further k-points of its own for the field's response): 3.7 min on 16 vCPUs (Intel Xeon)."]}}